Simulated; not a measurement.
{"formula": "Pt3As2", "space_group": "Ibam", "property": "Bader charges", "method": {"name": "r²SCAN, with Bader's analysis of the density", "program": "our DFT code", "known_error": "In our tests on over 100 crystals, our DFT code's and VASP's mean charges of an element differed by 0.01 e in the median, and by about 0.3 e at most, in perchlorates, where our DFT code's match a calculation with all the electrons."}, "notes": ["Sites are numbered by element in the order of the structure's list, and are given only where an element's atoms differ by 0.05 e or more.", "A Bader charge is not an oxidation state: in a salt it's usually smaller, and in an alloy it also counts how the atoms share the space.", "Our own script averages the atoms' charges, and gives any maximum of the density on a bond between two like atoms of a non-metal or metalloid to those atoms.", "Electrons between the atoms, as in an electride, count as an atom's unless the density has a maximum there.", "The values leave out spin–orbit coupling."], "structure": {"cell": {"a": 6.147, "b": 10.527, "c": 5.219}, "sites": [["Pt", "4a", 0, 0, 0.25], ["Pt", "8j", 0.1128, 0.3838, 0], ["As", "8j", 0.2292, 0.1559, 0]], "relaxed_in": "r²SCAN", "starting_structure": "a guess, made by putting other elements into another crystal's structure, and relaxing or resizing it with learned potentials"}, "values": {"mean_charges_e": {"Pt": -0.28, "As": 0.42}, "charges_of_unlike_sites_e": {"Pt1": -0.35, "Pt2": -0.25}, "mean_basin_volumes_Å3": {"Pt": 18.1, "As": 15.1}}, "ground_state": {"method": "r²SCAN", "program": "our DFT code", "energy_above_hull_meV_per_atom": 59, "magnetic_order": "none"}, "run_times": {"this_property": ["Our DFT code, r²SCAN single point with Bader charges (10 atoms, 576 k-points): 36 s on 4 vCPUs (AMD EPYC)."]}}